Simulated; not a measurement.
{"formula": "YMnRuC2", "space_group": "I-4m2", "property": "magnetocrystalline anisotropy and orbital moments", "method": {"name": "r²SCAN with spin–orbit coupling, in the projected form, by second variation, summed by tetrahedra", "program": "dft", "known_error": "On 20 ferromagnetic metals in our tests, given their measured structures and orders, it had the measured easy direction for 16 and the anisotropy constant within a factor of two for 10, but another order can reverse its sign. r²SCAN has no unique form for spins that can tilt. On 60 random magnets with small cells, in the DFT code but with smearing, older PAW data and coarser k-meshes, the spin–orbit part in its multicollinear form, which we trust less, differed from the projected form's by a median of 21%, and had the other sign for 6. In the projected form, second variation came within 10% of self-consistent runs for 56 of the 58 of those that had both."}, "notes": ["The anisotropy field is 2K/M, the magnetic hardness is √(K/μ₀M²), and the bound on the energy product is for a coercivity as large as that field.", "The anisotropy is for 0 K, and includes the dipolar energy. We haven't tested the orbital moments against measurements.", "The remaining notes are on the crystal's structure and ground state.", "r²SCAN can give a metal moments that are too large, or that the real one lacks, and can choose the wrong order."], "caution": "The crystal's structure or ground state is in some doubt; see the notes after the results.", "structure": {"cell": {"a": 3.529, "c": 10.253}, "sites": [["Y", "2a", 0, 0, 0], ["Mn", "2c", 0, 0.5, 0.25], ["Ru", "2d", 0, 0.5, 0.75], ["C", "4e", 0, 0, 0.3559]], "relaxed_in": "r²SCAN", "starting_structure": "a guess, made by putting other elements into a known structure and scaling its cell"}, "values": {"anisotropy_constant_MJ_per_m3": 1.5, "anisotropy_energy_meV_per_magnetic_atom": 0.6, "easy_axis": "c", "direction_is_clear_of_the_k_point_error": true, "anisotropy_field_T": 8.7, "magnetic_hardness_parameter": 3.18, "bound_on_the_energy_product_kJ_per_m3": 37, "spin_magnetisation_T": 0.43, "orbital_moments_μB": {"spins along c": {"Y": -0.004, "Mn": 0.028, "Ru": 0.005}, "spins along a": {"Y": -0.005, "Mn": 0.029, "Ru": 0.009}}}, "ground_state": {"method": "r²SCAN", "program": "dft", "energy_above_hull_meV_per_atom": 256, "magnetic_order": "ferromagnetic", "kind_of_order_is_decided_in_this_method": false}, "notes_on_the_results": {"notes": ["Spin–orbit coupling is added to the collinear state by second variation. In r²SCAN the spin moments within atomic spheres are Y −0.10, Mn 2.41, Ru 0.06, C −0.07 μB.", "The easy axis is c. Spins at right angles to it, along a, cost 0.60 meV per magnetic atom more, so K = 1.50 MJ/m³, to within about 0.12 from the k-points and how they are summed.", "In meV per magnetic atom, the energy along a less that along c is made of +0.64 from spin–orbit coupling in second variation with smearing, −0.02 from removing the smearing and −0.03 from the dipolar fields between the atoms (without a sample's shape). Half the change in each element's spin–orbit energy is Y +0.03, Mn +0.36, Ru +0.24, C +0.00. That splits what two elements cause together equally between them, and would add up to the first part if second order were exact.", "Orbital moments are means over a site's atoms, projected on orthogonalised (Löwdin) atomic orbitals, in second variation, and positive where parallel to the atom's spin.", "The dipolar part is summed over the spin density of the run without spin–orbit coupling. It leaves out each atom's field on itself, taking an atom to be all the points that lie nearest to it. With touching spheres as the atoms, it would be −0.02 meV per magnetic atom, in place of −0.03.", "In its projected form, r²SCAN sees the spin density only along the direction that is being tested, so a tilt of the spins away from that direction has no exchange field.", "The finest k-mesh has 15,552 points. The directions' energies are summed on it by tetrahedra, which have no smearing but converge more slowly with the k-mesh. The density, the spin and orbital moments and the elements' shares have a Gaussian smearing of 0.1 eV. The PAW data and the cutoff, of 528 eV, are the defaults of the DFT code.", "The remaining notes are on the crystal's structure and ground state.", "The magnetic order is undecided, since the lowest states are too close to rank with confidence."]}, "run_times": {"this_property": ["r²SCAN single point (5 atoms, 576 k-points, spin-polarised): 10 s on 4 vCPUs (Intel Xeon).", "NumPy and SciPy, dipolar sum over the spin density: 2 s on 4 vCPUs (Intel Xeon).", "r²SCAN single point with force-theorem magnetic anisotropy, continued from the converged state, 2 runs (5 atoms, 576 k-points, spin-polarised): 81 s (4,608-point k-mesh for the non-self-consistent bands) and 2.8 min (15,552-point k-mesh for the non-self-consistent bands) on 4 vCPUs (Intel Xeon).", "Together these used 17 vCPU-minutes."]}}